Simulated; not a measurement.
{"property": "cleavage", "host": "BeTe", "host_structure": "zinc-blende", "plane": "(1 0 0)", "series": ["The cleavage of zinc-blende BeTe", "The cleavage of zinc-blende crystals on (1 0 0)"], "definition": "The work of separation is the energy to part the crystal at a cut, per unit area, and so is the sum of the two new faces' energies. The rigid one moves the two sides apart with no atom relaxed, and the traction is its slope with the opening. The cut is the one with the lowest relaxed work that was found in the plane's own cell, and the lowest work also counts any wider cell that was searched. Griffith's toughness is the stress intensity at which a sharp mode-I crack on this plane releases the lowest work, by anisotropic elasticity in plane strain. It is given as a range over the directions of the crack's front. It leaves out lattice trapping and plastic flow, so a ductile metal's real toughness is far higher. The z axis is the plane's normal, so a slab's upper face is (1 0 0).", "method": "r²SCAN in VASP 6.6.1 (a patched build), on 14 atoms that are 19.8 Å thick, in a cell of 4.00 × 4.00 Å, with about 12.5 Å of vacuum once they're apart. The learned potential PET-MAD ranked 1 cut of the plane's own cell, and searched the lowest for other forms, in 58 relaxations from shakes and bursts of heat. It searched 3 doubled cells and the 2×2 one likewise, for reconstructions and stepped cuts, in 6466 more. r²SCAN then relaxed the starts that are listed, and every value and structure here is DFT's. No atom was added or removed, and a reconstruction of a longer period would be missed. Proposed forms in which a layer peels off were left out, since in a metastable crystal they begin another phase. So were clean faces on which the search's heat or hard shakes had put an atom on another element's site, or sunk one metal below another, which takes diffusion. The slab's middle, with 4 of its atoms, was held as in the crystal. The rest was relaxed on 32 k-points, and the energy is on 81 k-points, with Gaussian smearing of 0.1 eV and, where its faces differ, a dipole correction. A relaxation had that only if the slab has a gap and its two vacuum levels differ by over 1 eV. The closed cell has the same points in the plane, and its cut was opened by lengthening its third vector, with fewer points along that as it opens. All values are from plane waves to 600 eV and the PAW datasets Be and Te (but Te_GW in HSE06). Stresses were corrected for the basis's Pulay stress. Moments, parallel on each face, were tried on the atoms that lose bonds, in the rigid cut and in any low slab with a gap under 0.6 eV. A magnetic state is given if it's over 4 meV lower, so where moments are just setting in, a traction can be too high by a few per cent of the peak. PBEsol and r²SCAN+rVV10 repeated the key energies, and the traction at r²SCAN's peak, as single points on its structures, strained to their own lattices, but for r²SCAN+rVV10, which is on r²SCAN's. HSE06 repeated the relaxed work on the unstrained structures and 16 k-points, with r²SCAN's change to the finer mesh added. The other functionals had the starting moments of r²SCAN's magnetic states, and tried no others. Bader's charges are from critic2. Neighbours are listed out to 2.99 Å, or to 1.22 times the nearest one's distance if that is more, and gaps are those on the k-mesh. There is no spin–orbit coupling, zero-point motion or temperature.", "known_errors": "On the cases calculated so far, the main method missed its check against published measurements, most of them taken from abstracts or at second hand: Griffith's toughness was off by 31% (0.18 MPa√m) at the median of 37 measured planes of brittle crystals, and too low in 25, and the order was right in 92% of the pairs whose measurements differ by over 30%. The plane of lowest toughness was one that is seen to cleave most readily in 36 of 47 crystals. In a sample of planes, a finer k-mesh or a thicker slab moved the work by under 1%, but by 3% where a face reconstructs deeply. Single points in a second code, our DFT code, on the same structures gave most works within 2%, and all within about 4%. With dispersion a slab still attracts its images: twice the vacuum raised such functionals' works by up to 0.013 J/m², which is 3% of a layered crystal's. A harder search of the wider cells was then added wherever a wider form competes, except in metallic elements, but such a plane may have a still lower one. The traction is that of the cut of the lowest rigid work, and on the learned potential another cut's peak is over 10% lower in 4% of planes.", "doubts": ["Some of these results are doubtful; see the notes after them."], "rigid_work_of_separation_J_per_m2": {"r2SCAN": 3.65, "PBEsol": 3.7, "r2SCAN+rVV10": 3.88}, "relaxed_work_of_separation_J_per_m2": {"r2SCAN": 3.3, "PBEsol": 3.05, "r2SCAN+rVV10": 3.54, "HSE06": 3.44}, "relaxed_work_of_separation_in_a_wider_cell_J_per_m2": {"r2SCAN": 1.509, "PBEsol": 1.667, "r2SCAN+rVV10": 1.763, "HSE06": 1.509}, "agreement_on_the_lowest_work": "The methods span 0.254 J/m², or 16% of their mean size.", "peak_traction_GPa": {"r2SCAN": 23.2, "PBEsol": 22.7, "r2SCAN+rVV10": 23.6}, "agreement_on_the_traction": "The methods span 0.9 GPa, or 4% of their mean size.", "opening_at_the_peak_r2SCAN_ang": 0.95, "Griffith_toughness_r2SCAN_MPa_sqrt_m": [0.392, 0.397], "stiffness_along_the_normal_r2SCAN_GPa": 101, "cut": {"bonds_broken_in_the_cell": "2 Be–Te of 2.45 Å", "outermost_atoms": "1 Be on the upper face and 1 Te on the lower", "gap_between_its_atomic_planes_ang": 1.42, "bonds_broken_per_nm2": 12.5, "rigid_work_per_broken_bond_r2SCAN_eV": 1.82}, "perfect_crystal_r2SCAN": {"space_group": "F-43m (216)", "conventional_cell_to_which_the_indices_refer": {"a_ang": 5.663}, "gap_eV": 2.38, "atoms": [{"element": "Te", "neighbours_ang": "4 Be at 2.452", "bader_charge_e": -1.53}, {"element": "Be", "neighbours_ang": "4 Te at 2.452", "bader_charge_e": 1.53}]}, "rigid_opening_r2SCAN": {"columns": ["opening_ang", "energy_J_per_m2", "traction_GPa", "gap_eV", "largest_moment_muB"], "rows": ["0 | 0.0 | 0.0 | 2.38 | –", "0.15 | 0.057 | 7.39 | 2.32 | –", "0.3 | 0.214 | 13.2 | 2.14 | –", "0.45 | 0.447 | 17.6 | 1.86 | –", "0.6 | 0.734 | 20.5 | 1.5 | –", "0.8 | 1.169 | 22.7 | 0.89 | –", "0.95 | 1.514 | 23.2 | 0.43 | –", "1.05 | 1.746 | 22.9 | 0.16 | –", "1.4 | 2.467 | 17.9 | 0.0 | –", "1.9 | 3.129 | 8.3 | 0.0 | 0.16", "2.6 | 3.438 | 2.67 | 0.0 | 0.22", "3.6 | 3.571 | 0.56 | 0.0 | 0.24", "apart | 3.647 | – | 0.0 | 0.26"]}, "starts_on_the_coarser_mesh_r2SCAN": [{"start": "the rigid cut", "work_J_per_m2": 3.91}, {"start": "the potential's lowest", "work_J_per_m2": 3.3, "ended": "as the one given"}, {"start": "a trial of moments", "work_J_per_m2": 3.63}, {"start": "a shake of the best", "work_J_per_m2": 3.3}, {"start": "the potential's lowest", "cells": 2, "cut": "another, which is stepped", "work_J_per_m2": 1.51, "ended": "as the one given"}, {"start": "the potential's lowest", "cells": 2, "cut": "another, which is stepped", "work_J_per_m2": 1.8}, {"start": "the potential's lowest", "cells": 2, "work_J_per_m2": 2.11}, {"start": "a shake of the best", "cells": 2, "cut": "another, which is stepped", "work_J_per_m2": 1.51}], "relaxed_slab_r2SCAN": {"slab_gap_eV": 0.0, "work_function_eV": {"upper_face": 3.54, "lower_face": 6.28}, "outermost_atoms_of_the_upper_face": [{"element": "Te", "depth_ang": 0.0, "moved_outwards_ang": 0.22, "moved_sideways_ang": 0.09, "neighbours_ang": "1 Be at 2.432, 2 Be at 2.454, 1 Be at 2.550", "bader_charge_e": -1.73}, {"element": "Be", "depth_ang": 0.57, "moved_outwards_ang": -1.76, "moved_sideways_ang": 1.39, "neighbours_ang": "1 Be at 2.327, 1 Be at 2.339, 2 Te at 2.454, 1 Te at 2.574", "bader_charge_e": 1.21}, {"element": "Be", "depth_ang": 1.48, "moved_outwards_ang": 0.15, "moved_sideways_ang": 0.16, "neighbours_ang": "1 Be at 2.327, 1 Be at 2.339, 1 Te at 2.432, 3 Te at 2.553", "bader_charge_e": 1.44}], "outermost_atoms_of_the_lower_face": [{"element": "Te", "depth_ang": 0.0, "moved_outwards_ang": -0.03, "moved_sideways_ang": 0.0, "neighbours_ang": "2 Be at 2.424", "bader_charge_e": -0.89}, {"element": "Be", "depth_ang": 1.37, "moved_outwards_ang": 0.02, "moved_sideways_ang": 0.0, "neighbours_ang": "2 Te at 2.424, 2 Te at 2.488", "bader_charge_e": 1.52}], "structure": {"cell_ang": [[4.004, 0.0, 0.0], [0.0, 4.004, 0.0], [0.0, 0.0, 30.9]], "atoms_ang": ["Te -2.004 -0.001 6.280", "Be 2.002 2.001 7.646", "Te 0.000 2.001 9.123", "Be 4.004 4.003 10.490", "Te 2.002 4.004 11.946", "Be 6.006 6.006 13.328", "Te 4.004 6.006 14.744", "Be 8.008 8.008 16.160", "Te 6.006 8.008 17.575", "Be 10.054 10.011 18.946", "Te 8.033 10.010 20.397", "Be 12.174 12.013 21.977", "Te 10.098 12.022 23.458", "Be 15.402 14.022 22.890"]}}, "slab_in_the_wider_cell_r2SCAN": {"cell": "5.66 × 5.66 Å", "sort": "a stepped cut, which shares the atoms otherwise between the sides", "slab_gap_eV": 2.0, "ionisation_energy_of_the_highest_filled_level_which_may_be_a_surface_state_eV": 5.37, "outermost_atoms_of_either_face": [{"element": "Be", "depth_ang": 0.0, "neighbours_ang": "2 Te at 2.205", "bader_charge_e": 1.53}, {"element": "Te", "depth_ang": 0.05, "neighbours_ang": "1 Be at 2.205, 2 Be at 2.506", "bader_charge_e": -1.5}, {"element": "Be", "depth_ang": 1.54, "neighbours_ang": "2 Te at 2.463, 2 Te at 2.506", "bader_charge_e": 1.51}], "structure": {"cell_ang": [[4.004, -4.004, 0.0], [4.004, 4.004, 0.0], [0.0, 0.0, 32.3]], "atoms_ang": ["Te -4.209 -2.006 7.570", "Te 0.200 -2.006 7.571", "Be -2.005 -2.024 7.520", "Be -0.002 -4.007 9.064", "Te -6.009 -4.017 10.499", "Te -2.005 -3.996 10.497", "Be -4.008 -4.007 9.064", "Be -2.004 -6.008 11.906", "Te -8.014 -6.007 13.329", "Te -4.002 -6.007 13.328", "Be -6.008 -6.008 11.920", "Be -4.005 -8.009 14.744", "Te -10.011 -8.009 16.160", "Te -6.007 -8.009 16.160", "Be -8.009 -8.009 14.744", "Be -6.007 -10.011 17.576", "Te -12.013 -10.013 18.992", "Te -8.009 -10.006 18.991", "Be -10.011 -10.011 17.576", "Be -8.007 -12.011 20.400", "Te -14.023 -12.010 21.823", "Te -9.999 -12.010 21.821", "Be -12.011 -12.012 20.414", "Be -10.008 -14.011 23.256", "Te -16.013 -14.215 24.750", "Te -12.009 -13.811 24.750", "Be -14.012 -14.013 23.256", "Be -11.991 -16.015 24.800"]}}, "notes_on_the_results": {"doubts": ["The narrow slab relaxed without the dipole correction, though its faces' levels differ by 2.7 eV. With it its ions would move a little, and those levels with them.", "Even in the plane's own cell, the clean faces are a reconstruction that the search found, and which may need heat to form. Relaxed as they were cut, their work without spin is 0.61 J/m², or 18%, higher.", "The cut's two faces differ, and charge or a field can pass between them through so thin a slab. The work may then depend on its thickness. The rigid cut has no gap, as is usual for a polar cut, whose work may be much lower with a stepped cut in a larger cell than was searched."]}, "run_times": ["r²SCAN relaxation of the crystal, in VASP (2 atoms): 111 s on 16 vCPUs (AMD EPYC).", "a search of cuts and their faces on the learned potential PET-MAD (14 atoms): 108 s on 16 vCPUs (AMD EPYC).", "r²SCAN relaxation of a slab, in VASP, 8 runs (14 to 28 atoms): 344 to 1,685 s each on 16 vCPUs (AMD EPYC, Intel Xeon).", "r²SCAN trial of moments, in VASP, 3 runs (14 to 28 atoms): 342 to 2,367 s each on 16 vCPUs (AMD EPYC, Intel Xeon).", "r²SCAN relaxation of a slab, from a shake, in VASP, 2 runs (14 to 28 atoms): 379 to 820 s each on 16 vCPUs (AMD EPYC).", "r²SCAN single point of the closed cell, in VASP, 2 runs (14 atoms): 28 to 80 s each on 16 vCPUs (AMD EPYC).", "r²SCAN single point of a slab, in VASP, 7 runs (14 to 28 atoms): 233 to 892 s each on 16 vCPUs (AMD EPYC, Intel Xeon).", "r²SCAN single point of a partly opened cut, in VASP, 11 runs (14 atoms): 113 to 625 s each on 16 vCPUs (AMD EPYC, Intel Xeon).", "PBEsol relaxation of the crystal, in VASP (2 atoms): 20 s on 16 vCPUs (Intel Xeon).", "PBEsol single point of the closed cell, in VASP (14 atoms): 30 s on 16 vCPUs (Intel Xeon).", "PBEsol single point of a slab, in VASP, 4 runs (14 to 28 atoms): 152 to 496 s each on 16 vCPUs (AMD EPYC, Intel Xeon).", "PBEsol single point of a partly opened cut, in VASP (14 atoms): 78 s on 16 vCPUs (AMD EPYC).", "r²SCAN+rVV10 single point of the closed cell, in VASP (14 atoms): 62 s on 16 vCPUs (AMD EPYC).", "r²SCAN+rVV10 single point of a slab, in VASP, 4 runs (14 to 28 atoms): 399 to 1,374 s each on 16 vCPUs (AMD EPYC, Intel Xeon).", "r²SCAN+rVV10 single point of a partly opened cut, in VASP (14 atoms): 160 s on 16 vCPUs (Intel Xeon).", "HSE06 single point of the closed cell, in VASP (14 atoms): 281 s on 32 vCPUs (AMD EPYC).", "HSE06 single point of a slab, in VASP, 3 runs (14 to 28 atoms): 865 to 3,293 s each on 32 vCPUs (AMD EPYC).", "a search of faces in a wider cell on the learned potential PET-MAD, 10 runs (28 to 56 atoms): 737 to 9,489 s each on 16 vCPUs (AMD EPYC, Intel Xeon).", "r²SCAN phonons and stiffness of the unstrained crystal, in VASP (32 atoms): 1,080 s on 32 vCPUs (AMD EPYC)."]}